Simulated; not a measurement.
{"formula": "Fr3BAs2", "space_group": "C2/c", "property": "Bader charges", "method": {"name": "r²SCAN+rVV10, with Bader's analysis of the density", "program": "our DFT code", "known_error": "In our tests on over 100 crystals, our DFT code's and VASP's mean charges of an element differed by 0.01 e in the median, and by about 0.3 e at most, in perchlorates, where our DFT code's match a calculation with all the electrons."}, "notes": ["A Bader charge is not an oxidation state: in a salt it's usually smaller, and in an alloy it also counts how the atoms share the space.", "Our own script averages the atoms' charges, and gives any maximum of the density on a bond between two like atoms of a non-metal or metalloid to those atoms.", "The values leave out spin–orbit coupling.", "The remaining notes are on the crystal's structure and ground state.", "Nearly all the compounds of Fr from which the hull is built are copies of like elements' compounds, so a missing competing phase is likelier than usual.", "The gap in r²SCAN+rVV10 is typically 20 to 30% too narrow, by our tests."], "structure": {"cell": {"a": 10.145, "b": 9.964, "c": 10.156, "beta": 109.69}, "sites": [["Fr", "4e", 0, 0.1595, 0.25], ["Fr", "8f", 0.1998, 0.4486, 0.9818], ["B", "4e", 0, 0.7904, 0.25], ["As", "8f", 0.1221, 0.2123, 0.6472]], "relaxed_in": "r²SCAN+rVV10", "starting_structure": "a guess, made by putting other elements into another crystal's structure, with its cell estimated from like compounds, by learned potentials and a fit to DFT's volumes"}, "values": {"mean_charges_e": {"Fr": 0.73, "B": -0.27, "As": -0.97}, "mean_basin_volumes_Å3": {"Fr": 45.2, "B": 15.9, "As": 44.3}}, "ground_state": {"method": "r²SCAN+rVV10", "program": "our DFT code", "energy_above_hull_meV_per_atom": 0, "magnetic_order": "none"}, "run_times": {"this_property": ["Our DFT code, r²SCAN+rVV10 single point with Bader charges (12 atoms, 96 k-points): 10 s on 16 vCPUs (AMD EPYC)."]}}